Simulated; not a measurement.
{"formula": "SrCaZnAs2", "space_group": "Cmc2_1", "property": "surface energy and band edges", "of": {"face": "(0 0 1)", "terminations": ["Zn, with As at 0.66 Å beneath it as cut", "Ca, with Sr at 1.34 Å beneath it as cut"]}, "method": {"name": "r²SCAN+rVV10 on a slab", "program": "dft"}, "notes": ["The cut breaks 5.7 Ca–As (2.99 Å), 2.8 Sr–As (3.16 Å) and 2.8 Zn–As (2.63 Å) bonds per nm², besides 5.7 Ca–Zn (3.08 Å) and 2.8 Sr–As (3.95 Å) contacts, for the two new faces together.", "The slab's two sides differ, so its energy and stress are their means, and any pair of numbers is in the order of the terminations.", "The slab is bare and stoichiometric. A learned potential (PET-OMat) chose its cut."], "caution": "Some of these results are doubtful; see the notes after them.", "values": {"mean_surface_energy_J_per_m2": null, "ionisation_energy_eV": null, "electron_affinity_eV": null}, "structure": {"cell": {"a": 4.261, "b": 16.57, "c": 6.993}, "sites": [["Sr", "4a", 0, 0.2024, 0], ["Ca", "4a", 0, 0.025, 0.3083], ["Zn", "4a", 0, 0.408, 0.1511], ["As", "4a", 0, 0.1641, 0.5573], ["As", "4a", 0, 0.44, 0.5195]], "relaxed_in": "r²SCAN+rVV10", "starting_structure": "a guess, made by putting other elements into another crystal's structure, and relaxing or resizing it with learned potentials", "slab": {"atoms": 30, "thickness_A": 21.0, "surface_cell": {"a": 4.26, "b": 8.55, "gamma": 104.4}}}, "ground_state": {"method": "r²SCAN+rVV10", "program": "dft", "energy_above_hull_meV_per_atom": 0, "magnetic_order": "none"}, "notes_on_the_results": {"notes": ["As cut, the slab seems to have an electric field inside, from a polar cut or from charge that passes between its sides, and it wasn't relaxed. Another termination of this face needn't have one. Such a field tilts a slab's levels, and makes its energy depend on its thickness. So its figures are unreliable, and none is given as a value.", "The remaining notes are on the crystal's structure and ground state.", "At its size, the gap in r²SCAN+rVV10 is typically 20 to 40% too narrow, by our tests, and can be under half the real one."], "on_the_method": {"known_error": "None applies, since it gives no value."}}, "run_times": {"this_property": ["The learned potential PET-OMat, first guess at the structure, which DFT may not use (10 atoms): 10 s on 4 vCPUs (Intel Xeon).", "The learned potential PET-OMat, screening and relaxations of candidate slabs, 4 runs (at most 128 atoms): from 42 s (1 face) to 3.8 min (13 faces) on 16 vCPUs, summing to 6.6 min.", "r²SCAN+rVV10 single point, 16 runs: from 9 s (20 atoms, 36 k-points) to 6.5 min (60 atoms, 49 k-points, cell with vacuum) on 16 vCPUs, summing to 26 min.", "r²SCAN+rVV10 single point, 4 runs: from 10 s (10 atoms, 50 k-points) to 81 s (20 atoms, 12 k-points, cell with vacuum) on 4 vCPUs, summing to 2.9 min.", "r²SCAN+rVV10 relaxation in a fixed cell, 4 runs (cell with vacuum): from 19 s (20 atoms, 12 k-points, 4 steps) to 3.0 min (80 atoms, 8 k-points, 5 steps) on 16 vCPUs (Intel Xeon), summing to 5.1 min.", "r²SCAN+rVV10 single point with band energies, 2 runs (cell with vacuum): 66 s (30 atoms, 35 k-points, bands at 26 k-points) and 2.8 min (80 atoms, 10 k-points, bands at 14 k-points) on 16 vCPUs.", "r²SCAN+rVV10 single point with band energies, 2 runs (10 atoms, bands at 1 k-point): 17 s (36 k-points) and 26 s (80 k-points) on 4 vCPUs (Intel Xeon).", "HSE06 single point with band energies (10 atoms, 80 k-points, bands at 2 k-points): 47 s on 16 vCPUs (AMD EPYC).", "HSE06 single point, 2 runs (cell with vacuum): 30 s (20 atoms, 12 k-points) and 3.7 min (50 atoms, 3 k-points) on 16 vCPUs.", "Together these used 13 vCPU-hours.", "These runs were for 5 cuts of its faces together."]}}